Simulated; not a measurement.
{"formula": "Zr5GeSb2", "space_group": "I4/mcm", "property": "Bader charges", "method": {"name": "r²SCAN, with Bader's analysis of the density", "program": "our DFT code", "known_error": "In our tests on over 100 crystals, our DFT code's and VASP's mean charges of an element differed by 0.01 e in the median, and by about 0.3 e at most, in perchlorates, where our DFT code's match a calculation with all the electrons."}, "notes": ["Sites are numbered by element in the order of the structure's list, and are given only where an element's atoms differ by 0.05 e or more.", "A Bader charge is not an oxidation state: in a salt it's usually smaller, and in an alloy it also counts how the atoms share the space.", "Our own script averages the atoms' charges, and gives any maximum of the density on a bond between two like atoms of a non-metal or metalloid to those atoms.", "Electrons between the atoms, as in an electride, count as an atom's unless the density has a maximum there.", "The values leave out spin–orbit coupling."], "structure": {"cell": {"a": 11.097, "c": 5.517}, "sites": [["Zr", "4b", 0, 0.5, 0.25], ["Zr", "16k", 0.0748, 0.2114, 0], ["Ge", "4a", 0, 0, 0.25], ["Sb", "8h", 0.1641, 0.6641, 0]], "relaxed_in": "r²SCAN", "starting_structure": "a guess, made by putting other elements into another crystal's structure, and relaxing or resizing it with learned potentials"}, "values": {"mean_charges_e": {"Zr": 1.01, "Ge": -1.59, "Sb": -1.72}, "charges_of_unlike_sites_e": {"Zr1": 0.82, "Zr2": 1.05}, "mean_basin_volumes_Å3": {"Zr": 17.5, "Ge": 22.2, "Sb": 30.2}}, "ground_state": {"method": "r²SCAN", "program": "our DFT code", "energy_above_hull_meV_per_atom": 1, "magnetic_order": "none"}, "run_times": {"this_property": ["Our DFT code, r²SCAN single point with Bader charges (16 atoms, 320 k-points): 15 s on 16 vCPUs (AMD EPYC)."]}}